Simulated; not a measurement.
{"material": "R-3 MgPSe₃(0001) on I4/mmm Bi₂O₂Se(112)", "family": "junctions of semiconductors and insulators", "design": {"substrate": "Bi2O2Se", "film": "MgPSe3", "fit": 1}, "method": "One abrupt interface between two stoichiometric slabs in vacuum, at 0 K, with the film strained to the substrate. Indices are on the axes of each space group's standard setting. Each crystal was relaxed beforehand in r²SCAN+rVV10 in VASP. The learned potential PET-MAD ranked its faces and endings, and with D3 chose the arrangement, and but for magnetic metals and some other magnets set the film's thinning and inner displacements and each slab's far face, which DFT holds as they are. r²SCAN+rVV10 in our DFT code (PAW, 480 eV, dipole correction) relaxed up to 6 Å on each side of the interface, and the same atoms of each slab alone, for up to three pairs of endings. The values are those of the pair with the highest work of separation less the cost of its two cuts, which is the potential's less what the bare slabs gain in DFT. Band edges are those of the unstrained bulk crystals in HSE06, plus any spin–orbit shift, lined up by the atoms' potentials in each slab's middle, and followed to the interface along any field there. The spin–orbit shifts of Bi₂O₂Se are HSE06's own, on that build. They're how far the whole zone's edges move, against the mean potential, when the coupling is turned on. The spin–orbit shifts of MgPSe₃ are from r²SCAN in VASP.", "check_against_measurements": {"summary": "The valence offsets were compared with published measurements on 103 pairs, whatever face was measured, and the conduction offsets on 40, many of them derived from measured gaps. They were 0.91 and 0.93 eV off (root mean square). Half of the valence offsets were within 0.38 eV, but 19 missed by over 1 eV, and the worst by 3.9 eV. Sorted afterwards, those with a face that is said to be made neutral by a partly filled plane, or with a warning of a field, did no better than predicting no change, and those with a gap of over 6 eV were about 1.2 eV off. The work and the dipole are unchecked. About a fifth of the library was added after this comparison: most of its magnets, ordered alloys and semimetals, every crystal of over 24 atoms, and those with Pr, Nd or a noble gas.", "properties": {"valence offset": {"bar": "missed, with a mean error in a change of 0.92 eV, against a bar of 0.35 and 1.76 for predicting no change", "least_change_taken_as_resolved": "0.95 eV"}, "conduction offset": {"bar": "missed, with a mean error in a change of 0.70 eV, against a bar of 0.35 and 1.42 for predicting no change", "least_change_taken_as_resolved": "0.95 eV"}}}, "known_limit": "Our DFT code often warns that a k-mesh, which is shifted off Γ, lacks the crystal's symmetry. For 107 bulk crystals with that warning, the HSE06 gaps were within 0.1 eV of VASP's. Its effect on the slabs is untested.", "warnings": ["Nothing tests how far the two crystals would react in time, or whether this interface could be grown. Other faces, endings or oxygen contents can give very different values."], "caution": "Some of these results are doubtful; see the notes after them.", "substrate": {"formula": "Bi2O2Se", "space_group": "I4/mmm", "lattice_lengths_A": [3.884, 3.884, 12.224], "face": "(112)", "cells_in_the_ending": 1, "outer_planes_before_relaxing": "Bi, O₂Se at 0.7 Å, Bi at 1.5 Å, Bi at 2.5 Å", "on_the_relaxed_bare_face": "each element's outermost atom lies at a depth of 0.0 Å for Bi, 0.3 Å for O and 0.4 Å for Se", "hse06_gap_eV": 0.86, "r2scan_rvv10_gap_without_spin_orbit_coupling_eV": 0.85, "spin_orbit_coupling_included": true, "bare_ionisation_energy_eV": 5.27, "bare_electron_affinity_eV": 4.41}, "film": {"formula": "MgPSe3", "space_group": "R-3", "lattice_lengths_A": [6.392, 6.392, 20.19], "face": "(0001)", "cells_in_the_ending": 1, "outer_planes_before_relaxing": "Se₃, P at 0.6 Å, Mg₂ at 1.7 Å, P at 2.8 Å", "on_the_relaxed_bare_face": "each element's outermost atom lies at a depth of 0.0 Å for Se, 0.6 Å for P and 1.7 Å for Mg", "note": "The lattice lengths are the unstrained crystal's, and the bare levels the strained film's.", "hse06_gap_eV": 3.0, "r2scan_rvv10_gap_without_spin_orbit_coupling_eV": 2.45, "spin_orbit_coupling_included": true, "bare_ionisation_energy_eV": 6.67, "bare_electron_affinity_eV": 3.67}, "fit": "2 cells of MgPSe₃(0001) on 2 of Bi₂O₂Se(112), with [1-210] along [11-1], in 73.6 Å² and 150 atoms; the film is strained by +4.8% and −0.8% in the plane and −0.9% along its normal", "values": {"valence_offset_eV": -1.47, "conduction_offset_eV": 0.67, "work_of_separation_J_per_m2": 0.32, "shortest_distance_across_A": 3.23, "interface_dipole_eV": -0.07, "alignment": "straddling (type I), with the lower conduction edge in Bi₂O₂Se and the higher valence edge in Bi₂O₂Se"}, "standard_errors": {}, "definitions": {"valence_offset_eV": "The film's valence edge less the substrate's.", "conduction_offset_eV": "The film's conduction edge less the substrate's.", "work_of_separation_J_per_m2": "The energy to part the interface into two relaxed slabs, with the film still strained.", "shortest_distance_across_A": "The shortest distance between an atom of the substrate and one of the film.", "interface_dipole_eV": "How far joining raises the film's levels against the substrate's, from where a common vacuum level puts them."}, "search": ["the learned potential PET-MAD, with D3's dispersion, relaxed 32 placings, and has a work of separation of 0.37 J/m² for this one", "Bi₂O₂Se ends, before relaxing and in one cell of its face, in Bi, O₂Se at 0.7 Å, Bi at 1.5 Å, Bi at 2.5 Å", "MgPSe₃ ends, before relaxing and in one cell of its face, in Se₃, P at 0.6 Å, Mg₂ at 1.7 Å, P at 2.8 Å"], "other_endings": [], "bonding": "shortest distance across 3.23 Å (Se–Bi, the film's atom first); contacts within 1.17 times their covalent radii and 0.7 Å of both atoms' shortest: none", "structure": {"cell_A": [[0.0, 6.701, 0.0], [-10.987, 0.0, 0.0], [0.0, 0.0, 53.76]], "symbols": "Bi O O Se Bi Bi O O Se Bi Bi O O Se Bi Bi O O Se Bi Bi O O Se Bi Bi O O Se Bi Bi O O Se Bi Bi O O Se Bi Bi O O Se Bi Bi O O Se Bi Bi O O Se Bi Bi O O Se Bi Bi O O Se Bi Bi O O Se Bi Bi O O Se Bi Bi O O Se Bi Bi O O Se Bi Bi O O Se Bi Se Se Se P Mg Mg P Se Se Se Se Se Se P Mg Mg P Se Se Se Se Se Se P Mg Mg P Se Se Se Se Se Se P Mg Mg P Se Se Se Se Se Se P Mg Mg P Se Se Se Se Se Se P Mg Mg P Se Se Se", "substrate_atoms": 90, "positions_from_the_learned_potential_A": [[-2.75, 0.8, 6.79], [-1.44, 5.79, 7.13], [-4.06, 5.79, 7.13], [-0.01, 2.23, 7.15], [-2.75, 4.15, 7.76], [-0.0, 6.31, 8.71], [-4.1, 4.52, 9.53], [-1.4, 4.52, 9.53], [-2.75, 1.18, 9.51], [-10.99, 2.85, 10.22], [-2.75, 5.12, 11.31], [-1.37, 3.41, 12.05], [-4.12, 3.41, 12.05], [-0.0, 0.05, 12.05], [-2.75, 1.69, 12.78], [-0.0, 3.99, 13.82], [-4.12, 2.28, 14.55], [-1.37, 2.28, 14.55], [-2.75, 5.63, 14.55], [-0.0, 0.57, 15.29], [-2.75, 2.87, 16.32], [-1.37, 1.15, 17.06], [-4.12, 1.15, 17.06], [-0.0, 4.5, 17.06], [-2.75, 6.14, 17.79], [-0.0, 1.74, 18.83], [-4.12, 0.03, 19.56], [-1.37, 0.03, 19.56], [-2.75, 3.38, 19.56], [0.0, 5.01, 20.3], [-2.75, 0.61, 21.33], [-1.37, 5.6, 22.07], [-4.12, 5.6, 22.07], [0.0, 2.25, 22.07], [-2.74, 3.94, 22.8], [-10.98, 6.19, 23.94], [-4.09, 4.52, 24.59], [-1.4, 4.51, 24.59], [-2.75, 1.12, 24.58], [-0.0, 2.73, 25.4], [-2.74, 4.89, 26.37], [-1.42, 3.24, 27.0], [-4.05, 3.24, 26.99], [-5.48, 0.11, 26.97], [-2.74, 1.54, 27.36], [-8.24, 0.8, 6.79], [-6.93, 5.79, 7.13], [-9.55, 5.79, 7.13], [-5.5, 2.23, 7.15], [-8.24, 4.15, 7.76], [-5.5, 6.31, 8.71], [-9.59, 4.52, 9.53], [-6.89, 4.52, 9.53], [-8.24, 1.18, 9.51], [-5.49, 2.85, 10.22], [-8.24, 5.12, 11.31], [-6.87, 3.41, 12.05], [-9.61, 3.41, 12.05], [-5.49, 0.05, 12.05], [-8.24, 1.69, 12.78], [-5.49, 3.99, 13.82], [-9.61, 2.28, 14.55], [-6.87, 2.28, 14.55], [-8.24, 5.63, 14.55], [-5.49, 0.57, 15.29], [-8.24, 2.87, 16.32], [-6.87, 1.15, 17.06], [-9.61, 1.15, 17.06], [-5.49, 4.5, 17.06], [-8.24, 6.14, 17.79], [-5.49, 1.74, 18.83], [-9.61, 0.03, 19.56], [-6.87, 0.03, 19.56], [-8.24, 3.38, 19.56], [-5.49, 5.01, 20.3], [-8.24, 0.61, 21.33], [-6.87, 5.6, 22.07], [-9.61, 5.6, 22.07], [-5.49, 2.25, 22.07], [-8.24, 3.93, 22.8], [-5.49, 6.18, 23.92], [-9.58, 4.51, 24.6], [-6.89, 4.51, 24.6], [-8.24, 1.11, 24.55], [-5.48, 2.72, 25.4], [-8.24, 4.86, 26.38], [-6.93, 3.2, 26.99], [-9.55, 3.21, 27.0], [-0.01, 0.06, 26.91], [-8.25, 1.49, 27.32], [-5.79, 1.05, 46.97], [-9.44, 1.06, 46.97], [-7.62, 4.54, 46.96], [-7.62, 6.68, 46.38], [-5.79, 3.33, 45.28], [-9.45, 3.32, 45.26], [-7.62, 6.67, 44.17], [-9.44, 5.6, 43.58], [-5.8, 5.58, 43.58], [-7.6, 2.11, 43.59], [-7.63, 4.29, 40.33], [-5.78, 0.98, 40.33], [-3.98, 4.44, 40.32], [-9.46, 3.23, 39.74], [-7.62, 6.58, 38.65], [-5.8, 3.23, 38.61], [-3.97, 6.58, 37.53], [-5.79, 5.52, 36.93], [-7.65, 2.13, 36.94], [-9.44, 5.37, 36.95], [-3.96, 4.21, 33.68], [-7.6, 4.23, 33.68], [-5.8, 1.0, 33.68], [-5.78, 3.14, 33.11], [-3.97, 6.45, 32.02], [-7.61, 6.44, 32.02], [-5.79, 3.16, 30.9], [-7.63, 2.05, 30.4], [-3.97, 2.02, 30.37], [-5.78, 5.26, 30.24], [-0.3, 4.4, 46.97], [-3.95, 4.41, 46.97], [-2.13, 1.19, 46.96], [-2.13, 3.33, 46.38], [-0.29, 6.68, 45.28], [-3.96, 6.68, 45.26], [-2.12, 3.32, 44.17], [-3.95, 2.25, 43.58], [-0.31, 2.23, 43.58], [-2.11, 5.46, 43.59], [-2.14, 0.94, 40.33], [-0.29, 4.33, 40.33], [-9.47, 1.09, 40.32], [-3.97, 6.58, 39.74], [-2.13, 3.23, 38.65], [-0.31, 6.58, 38.61], [-9.46, 3.23, 37.53], [-0.3, 2.17, 36.93], [-2.16, 5.48, 36.94], [-3.95, 2.02, 36.95], [-9.47, 0.86, 33.65], [-2.11, 0.89, 33.64], [-0.32, 4.37, 33.64], [-0.3, 6.5, 33.04], [-9.49, 3.16, 32.03], [-2.11, 3.14, 31.99], [-0.29, 6.49, 30.82], [-2.14, 5.42, 30.26], [-9.44, 5.39, 30.28], [-0.28, 1.94, 30.25]], "relaxed_positions_A": [[-2.75, 0.8, 6.79], [-1.44, 5.79, 7.13], [-4.06, 5.79, 7.13], [-0.01, 2.23, 7.15], [-2.75, 4.15, 7.76], [-0.0, 6.31, 8.71], [-4.1, 4.52, 9.53], [-1.4, 4.52, 9.53], [-2.75, 1.18, 9.51], [-10.99, 2.85, 10.22], [-2.75, 5.12, 11.31], [-1.37, 3.41, 12.05], [-4.12, 3.41, 12.05], [0.0, 0.05, 12.05], [-2.75, 1.69, 12.78], [0.0, 3.99, 13.82], [-4.12, 2.28, 14.55], [-1.37, 2.28, 14.55], [-2.75, 5.63, 14.55], [0.0, 0.57, 15.29], [-2.75, 2.87, 16.32], [-1.37, 1.15, 17.06], [-4.12, 1.15, 17.06], [0.0, 4.5, 17.06], [-2.75, 6.14, 17.79], [0.0, 1.74, 18.83], [-4.12, 0.03, 19.56], [-1.37, 0.03, 19.56], [-2.75, 3.38, 19.56], [0.0, 5.01, 20.3], [-2.75, 0.61, 21.33], [-1.37, 5.6, 22.07], [-4.12, 5.6, 22.07], [0.0, 2.25, 22.07], [-2.75, 3.94, 22.78], [-10.99, 6.17, 23.93], [-4.1, 4.5, 24.59], [-1.4, 4.5, 24.59], [-2.76, 1.11, 24.6], [-0.01, 2.73, 25.4], [-2.74, 4.87, 26.36], [-1.43, 3.22, 27.0], [-4.06, 3.22, 26.99], [-5.49, 0.1, 27.01], [-2.74, 1.52, 27.34], [-8.24, 0.8, 6.79], [-6.93, 5.79, 7.13], [-9.55, 5.79, 7.13], [-5.5, 2.23, 7.15], [-8.24, 4.15, 7.76], [-5.5, 6.31, 8.71], [-9.59, 4.52, 9.53], [-6.89, 4.52, 9.53], [-8.24, 1.18, 9.51], [-5.49, 2.85, 10.22], [-8.24, 5.12, 11.31], [-6.87, 3.41, 12.05], [-9.61, 3.41, 12.05], [-5.49, 0.05, 12.05], [-8.24, 1.69, 12.78], [-5.49, 3.99, 13.82], [-9.61, 2.28, 14.55], [-6.87, 2.28, 14.55], [-8.24, 5.63, 14.55], [-5.49, 0.57, 15.29], [-8.24, 2.87, 16.32], [-6.87, 1.15, 17.06], [-9.61, 1.15, 17.06], [-5.49, 4.5, 17.06], [-8.24, 6.14, 17.79], [-5.49, 1.74, 18.83], [-9.61, 0.03, 19.56], [-6.87, 0.03, 19.56], [-8.24, 3.38, 19.56], [-5.49, 5.01, 20.3], [-8.24, 0.61, 21.33], [-6.87, 5.6, 22.07], [-9.61, 5.6, 22.07], [-5.49, 2.25, 22.07], [-8.25, 3.93, 22.78], [-5.5, 6.16, 23.91], [-9.59, 4.49, 24.59], [-6.9, 4.5, 24.6], [-8.24, 1.1, 24.57], [-5.49, 2.72, 25.4], [-8.25, 4.84, 26.36], [-6.94, 3.2, 27.0], [-9.56, 3.2, 26.99], [-0.02, 0.04, 26.94], [-8.25, 1.48, 27.3], [-5.77, 1.07, 47.0], [-9.41, 1.07, 47.01], [-7.6, 4.55, 47.0], [-7.6, 6.69, 46.42], [-5.76, 3.34, 45.31], [-9.42, 3.34, 45.3], [-7.59, 6.68, 44.21], [-9.42, 5.61, 43.61], [-5.78, 5.59, 43.62], [-7.58, 2.12, 43.62], [-7.61, 4.3, 40.37], [-5.75, 0.99, 40.36], [-3.95, 4.45, 40.35], [-9.44, 3.24, 39.78], [-7.6, 6.59, 38.69], [-5.77, 3.24, 38.65], [-3.94, 6.59, 37.56], [-5.77, 5.53, 36.97], [-7.62, 2.14, 36.97], [-9.42, 5.38, 36.99], [-3.94, 4.22, 33.71], [-7.59, 4.25, 33.71], [-5.79, 1.01, 33.71], [-5.77, 3.15, 33.13], [-3.96, 6.47, 32.01], [-7.6, 6.46, 32.0], [-5.77, 3.18, 30.92], [-7.61, 2.07, 30.41], [-3.97, 2.04, 30.37], [-5.77, 5.27, 30.23], [-0.27, 4.42, 47.0], [-3.92, 4.42, 47.01], [-2.1, 1.2, 47.0], [-2.1, 3.34, 46.42], [-0.27, 6.69, 45.31], [-3.93, 6.69, 45.3], [-2.1, 3.33, 44.21], [-3.92, 2.26, 43.61], [-0.28, 2.24, 43.62], [-2.08, 5.47, 43.62], [-2.11, 0.95, 40.37], [-0.26, 4.34, 40.36], [-9.45, 1.1, 40.35], [-3.94, 6.59, 39.78], [-2.1, 3.24, 38.69], [-0.28, 6.59, 38.65], [-9.43, 3.24, 37.56], [-0.27, 2.18, 36.97], [-2.13, 5.49, 36.97], [-3.92, 2.03, 36.99], [-9.46, 0.86, 33.67], [-2.1, 0.89, 33.65], [-0.31, 4.38, 33.66], [-0.29, 6.51, 33.04], [-9.47, 3.17, 32.03], [-2.1, 3.15, 31.98], [-0.28, 6.5, 30.81], [-2.12, 5.43, 30.25], [-9.43, 5.4, 30.28], [-0.26, 1.95, 30.25]], "largest_force_eV_per_A": 0.034}, "notes_on_the_results": {"warnings": ["The comparison with measurements had no search of the whole zone, and took every spin–orbit shift from r²SCAN, so it doesn't test how the edges of Bi₂O₂Se are found here."]}, "run_times": ["structure search with the learned potential PET-MAD and D3 (150 atoms): 278 s on 16 vCPUs (AMD EPYC).", "r²SCAN+rVV10 potentials and edges of a bulk crystal in our DFT code, 2 runs (5 to 10 atoms): 5 to 7 s each on 16 vCPUs (AMD EPYC).", "HSE06 band edges of a bulk crystal in our DFT code, 2 runs (5 to 10 atoms): 6 to 19 s each on 16 vCPUs (AMD EPYC, Intel Xeon).", "r²SCAN+rVV10 relaxation of a slab in our DFT code, 3 runs (60 to 150 atoms): 51 to 789 s each on 16 vCPUs (AMD EPYC, Intel Xeon).", "r²SCAN+rVV10 single point of a slab in our DFT code, 3 runs (60 to 150 atoms): 41 to 297 s each on 16 vCPUs (Intel Xeon).", "HSE06 band edges of Bi₂O₂Se, at listed points and over the zone, in our DFT code (5 atoms): 14 s on 16 vCPUs (AMD EPYC).", "HSE06 band edges of Bi₂O₂Se over the zone, without and with spin–orbit coupling, each started from r²SCAN, in our DFT code (5 atoms): 34 s on 16 vCPUs (Intel Xeon).", "HSE06 band edges of MgPSe₃, at listed points and over the zone, in our DFT code (10 atoms): 19 s on 16 vCPUs (AMD EPYC)."]}